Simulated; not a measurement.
{"formula": "ScPd2In7", "space_group": "I4/mmm", "property": "orbital make-up of the electronic states", "method": {"name": "r²SCAN, with Löwdin's projections of the states", "program": "our DFT code", "known_error": "In our tests on 61 crystals, our DFT code and VASP agreed within 0.05 eV on a centre and 1 point on a share nine times in ten, but another choice of orbitals often changes a share by 10 to 60% of itself, and typically moves a centre by 0.1 eV, or by 0.3 for an early metal's d and 0.7 for a metal's p."}, "notes": ["Our DFT code projects the states on free atoms' orbitals, made orthogonal by Löwdin's method, and our own script averages over energy, so counts and shares are approximate.", "A shell's centre is the mean energy of the middle 80% of its filled states, over all its element's atoms, and its marks are the means around their 10% and 90% points. Its count includes its share of the bonds, so a formally empty shell has one too.", "Energies are from the Fermi level, and states are counted down to −12 eV, or −17 for Sc 3d, In 5s and In 5p. A shell may have gaps between its marks, so its centre is a mean and needn't be a level. Weight in a distant band can pull a mark far out, and the centre too.", "Densities of states are of both spins, and are converged to about 5%, except beside narrow peaks and in dips. Those at the Fermi level are averaged over about 0.1 eV, so beside a steep edge they take in its tail.", "The rest of the states lies in shells that aren't named, such as most elements' outer s, or in no orbital, as between the atoms. Most metals' empty p shells aren't projected on, so their neighbours' counts and shares take in part of that weight.", "The d shell of Sc is wide enough to take in part of the neighbours' states, so its weight in the filled states and at the Fermi level can be too high.", "These states are calculated without spin–orbit coupling, which would split In 5p."], "values": {"filled_shells": {"Sc 3d": {"electrons_per_atom": 2.0, "centre_eV": -1.75, "lower_mark_eV": -5.3, "upper_mark_eV": -0.3}, "Pd 4d": {"electrons_per_atom": 9.3, "centre_eV": -3.57, "lower_mark_eV": -4.8, "upper_mark_eV": -2.3}, "In 5s": {"electrons_per_atom": 1.1, "centre_eV": -5.82, "lower_mark_eV": -8.7, "upper_mark_eV": -1.7}, "In 5p": {"electrons_per_atom": 2.0, "centre_eV": -3.38, "lower_mark_eV": -7.5, "upper_mark_eV": -0.7}}, "states_at_the_fermi_level_per_eV_per_atom": 0.3, "mean_states_per_eV_per_atom_in_ranges_from_the_fermi_level": {"−1.5 to 0 eV": 0.42, "−0.3 to 0 eV": 0.34, "0 to 0.3 eV": 0.25, "0 to 1.5 eV": 0.41}, "shares_at_the_fermi_level_percent": {"In 5p": 52, "Sc 3d": 21, "In 5s": 14, "Pd 4d": 8, "the rest": 4}, "states_at_the_fermi_level_per_eV_per_atom_of_its_element": {"Sc 3d": 0.63, "Pd 4d": 0.12, "In 5s": 0.062, "In 5p": 0.22}}, "structure": {"cell": {"a": 4.543, "c": 21.395}, "sites": [["Sc", "2a", 0, 0, 0], ["Pd", "4e", 0, 0, 0.1723], ["In", "2b", 0, 0, 0.5], ["In", "4d", 0, 0.5, 0.25], ["In", "8g", 0, 0.5, 0.1027]], "relaxed_in": "r²SCAN", "starting_structure": "a guess, made by putting other elements into another crystal's structure, and relaxing or resizing it with learned potentials"}, "ground_state": {"method": "r²SCAN", "program": "our DFT code", "energy_above_hull_meV_per_atom": 0, "magnetic_order": "none"}, "notes_on_the_results": {"notes": ["Within 1.5 eV of the Fermi level the density of states, per eV and atom and averaged over about 0.1 eV, is highest (0.72) at the upper end of that range. Within 1.5 eV of the Fermi level it is lowest (0.23) at +0.15 eV."]}, "run_times": {"this_property": ["Our DFT code, r²SCAN single point with density of states (10 atoms, 8×8×8 k-mesh, 15×15×15 k-mesh for the density of states): 33 s on 16 vCPUs (AMD EPYC)."]}}